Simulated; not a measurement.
{"series": "Competing phases: perovskite BaTiO₃ with 2 M for Ba and 2 Sc for Ti in 8 formula units, with its cations in a quasi-random order, stress-free", "what_changes": "M", "about": "These values are gathered from the members' own records, and the series may have further members that aren't given here. A pair of members is compared in the methods that have both. The methods disagree on it if two put it in opposite orders, each by more than any stated margin, and it's otherwise too close to tell if one is within that margin. Signs are counted likewise. A percentage is null where the mean size is within the margin. Agreement between methods doesn't show that they're right.", "quantities": [{"quantity": "its energy over the compounds into which it could split, in meV per formula unit", "methods_and_checks": ["DFT in VASP at 0 K, in small ordered cells, from structures that the learned potential PET-MAD proposed. Each functional has its own relaxations, but for HSE06, which is on the r²SCAN+rVV10 structures. For such cells it has no check against measurements. A doped cell is one arrangement in one shape of cell, either of which can decide the sign of a change."], "members": [{"member": "Bi", "note": "As the cell repeats, its added Bi and Sc atoms form endless rows of sites under 4 Å apart. The perovskite BiScO₃ cell ends in another form in the LDA than in r²SCAN+rVV10 and PBEsol, so their values are for different structures, in which some distances differ by about 0.6 Å or more, even at one volume.", "r²SCAN+rVV10": 30.5, "PBEsol": 54.9, "LDA": 71.7, "HSE06": 5.2}, {"member": "La", "note": "As the cell repeats, its added La and Sc atoms form endless rows of sites under 4 Å apart.", "r²SCAN+rVV10": 2.3, "PBEsol": 25.7, "LDA": 21.6, "HSE06": 6.6}], "agreement": {"margin": 1.5, "all methods": {"on_each_member's_sign": {"agree": 2, "disagree": 0}, "on_each_pair's_order": {"agree": 0, "disagree": 0, "too_close_to_tell": 1}}, "PBEsol against r²SCAN+rVV10": {"on_each_member's_sign": {"agree": 2, "disagree": 0}, "on_each_pair's_order": {"agree": 1, "disagree": 0}, "mean_difference": 23.9, "mean_absolute_difference_as_percent_of_the_mean_size": 145.7, "mean_absolute_difference_in_changes_between_members_as_percent_of_their_mean_size": 3.5}, "LDA against r²SCAN+rVV10": {"on_each_member's_sign": {"agree": 2, "disagree": 0}, "on_each_pair's_order": {"agree": 1, "disagree": 0}, "mean_difference": 30.2, "mean_absolute_difference_as_percent_of_the_mean_size": 184.5, "mean_absolute_difference_in_changes_between_members_as_percent_of_their_mean_size": 77.7}, "HSE06 against r²SCAN+rVV10": {"on_each_member's_sign": {"agree": 2, "disagree": 0}, "on_each_pair's_order": {"agree": 0, "disagree": 0, "too_close_to_tell": 1}, "mean_difference": -10.5, "mean_absolute_difference_as_percent_of_the_mean_size": 90.2, "mean_absolute_difference_in_changes_between_members_as_percent_of_their_mean_size": 105.0}}}]}